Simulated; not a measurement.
{"formula": "Ni4Al11", "space_group": "P-1", "property": "orbital make-up of the electronic states", "method": {"name": "r²SCAN, with Löwdin's projections of the states", "program": "our DFT code", "known_error": "In our tests on 61 crystals, our DFT code and VASP agreed within 0.05 eV on a centre and 1 point on a share nine times in ten, but another choice of orbitals often changes a share by 10 to 60% of itself, and typically moves a centre by 0.1 eV, or by 0.3 for an early metal's d and 0.7 for a metal's p."}, "notes": ["Our DFT code projects the states on free atoms' orbitals, made orthogonal by Löwdin's method, and our own script averages over energy, so counts and shares are approximate.", "A shell's centre is the mean energy of the middle 80% of its filled states, over all its element's atoms, and its marks are the means around their 10% and 90% points. Its count includes its share of the bonds, so a formally empty shell has one too.", "Energies are from the Fermi level, and states are counted down to −12 eV, or −17 for Al 3p. A shell may have gaps between its marks, so its centre is a mean and needn't be a level. Weight in a distant band can pull a mark far out, and the centre too.", "Densities of states are of both spins, and are converged to about 5%, except beside narrow peaks and in dips. Those at the Fermi level are averaged over about 0.1 eV, so beside a steep edge they take in its tail.", "The rest of the states lies in shells that aren't named, such as most elements' outer s, or in no orbital, as between the atoms. Most metals' empty p shells aren't projected on, so their neighbours' counts and shares take in part of that weight."], "structure": {"cell": {"a": 4.799, "b": 4.903, "c": 9.277, "alpha": 84.73, "beta": 75.23, "gamma": 78.88}, "sites": [["Ni", "2i", 0.1923, 0.599, 0.366], ["Ni", "2i", 0.3841, 0.6906, 0.8539], ["Al", "1a", 0, 0, 0], ["Al", "2i", 0.1164, 0.4475, 0.1223], ["Al", "2i", 0.1279, 0.0405, 0.7158], ["Al", "2i", 0.2796, 0.0907, 0.4132], ["Al", "2i", 0.2925, 0.5327, 0.6178], ["Al", "2i", 0.4735, 0.8276, 0.1323]], "relaxed_in": "r²SCAN", "starting_structure": "a guess, made by putting other elements into another crystal's structure, and relaxing or resizing it with learned potentials"}, "values": {"filled_shells": {"Ni 3d": {"electrons_per_atom": 8.9, "centre_eV": -2.86, "lower_mark_eV": -4.2, "upper_mark_eV": -1.5}, "Al 3p": {"electrons_per_atom": 2.2, "centre_eV": -4.71, "lower_mark_eV": -9.1, "upper_mark_eV": -1.2}}, "states_at_the_fermi_level_per_eV_per_atom": 0.3, "mean_states_per_eV_per_atom_in_ranges_from_the_fermi_level": {"−1.5 to 0 eV": 0.34, "−0.3 to 0 eV": 0.3, "0 to 0.3 eV": 0.34, "0 to 1.5 eV": 0.36}, "shares_at_the_fermi_level_percent": {"Al 3p": 45, "Ni 3d": 29, "the rest": 26}, "states_at_the_fermi_level_per_eV_per_atom_of_its_element": {"Ni 3d": 0.33, "Al 3p": 0.19}}, "ground_state": {"method": "r²SCAN", "program": "our DFT code", "energy_above_hull_meV_per_atom": 83, "magnetic_order": "none"}, "notes_on_the_results": {"notes": ["Within 1.5 eV of the Fermi level the density of states, per eV and atom and averaged over about 0.1 eV, is highest (0.45) at −1.40 eV. Within 1.5 eV of the Fermi level it is lowest (0.29) at −0.40 eV."]}, "run_times": {"this_property": ["Our DFT code, r²SCAN single point with density of states (15 atoms, 256 k-points, 1,680-point k-mesh for the density of states): 52 s on 16 vCPUs (AMD EPYC)."]}}